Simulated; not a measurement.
{"property": "nucleation of a metal on a surface: a small cluster, flat against heaped", "metal": "Au", "atoms": 3, "substrate": "Ru(0001), with a full layer of H in fcc hollows", "series": ["Au clusters on Ru(0001), with a full layer of H in fcc hollows, by the number of atoms", "Clusters of 3 atoms on Ru(0001), with a full layer of H in fcc hollows, by the metal", "Clusters of 3 Au atoms, by the substrate"], "slab": "The slab was cut from the bulk crystal, with 4 atomic layers. The lowest 2 are held at the bulk's places. Its cell has 80 atoms.", "method": "Plane-wave PAW DFT, with a dipole correction, a 3×3 k-mesh and 0.15 eV of Gaussian smearing, from which the energies are extrapolated to none. r²SCAN+rVV10 (cutoff 510 eV) chose the structures. RPBE (510 eV) and PBEsol (510 eV) relaxed those again wherever they give a value, with no wider search. All are on r²SCAN+rVV10's lattice. In the DFT code each final energy had a search for lower electronic states with collinear spins, which doesn't try every magnetic order. There is no spin–orbit, zero-point or thermal term, and no vibrations were calculated. The free atom is in each method's lowest state, which needn't be the real atom's.", "search": "The learned potentials PET-MAD-S v1.6.0 and PET-OMat-S v1.0.0 (with D3) and a third one relaxed 370 random, grown and altered starts, and any that split or came within 4.3 Å of its periodic image was dropped. r²SCAN+rVV10 at 450 eV on a 2×2 k-mesh shifted off Γ began to relax 17 of their low structures, and went on with 4, of which 3 had the full settings. A potential also chose some of the relaxations' steps, but every structure here ends on DFT's own forces (at most 0.06 eV/Å, or 0.08 in the other relaxed methods).", "definitions": "A cluster is heaped if an atom sits on top of others, or stands over 1.2 Å above one and clearly further from the slab, so an upright one counts. Any other is called flat, and can be tilted, puckered or even three-dimensional. Either may be a saddle. One under which a bond of the slab has parted counts apart, as reacted. Reactions, alloying and defects weren't searched for. But for their difference, the energies are of the lower of flat and heaped, and a positive binding is a gain.", "known_errors": "This method missed our own marks against measurements. In r²SCAN+rVV10, dimers' binding on metals had a median error of 47% (0.09 eV; always guessing the measured median gives 34%), too strong in 6 of 14, with the right sign in 10 of 11 changes over 0.1 eV. Lone atoms' binding, nearly all on metals, had a median error of 26% (0.53 eV; always guessing the measured median gives 15%), too strong in 21 of 26, with the right sign in 48 of 62 changes over 0.1 eV. Whether the flat cluster of six is the lower gave the observed wetting in 50 of 59 pairs, and wrongly said 'wets' in 9 and 'does not wet' in 0, while guessing that metals alone are wetted gets 50. No nitride, silica or passivated face was among these. A search of twice the effort from another seed, on 25 random pairs of this sort, ended over 0.1 eV lower for 8 of 129 structures and as much higher for 1 (by at most 1.2 eV, or 11% of that one's binding against free atoms). It found 6 forms that the first hadn't, and missed 3. With a denser mesh (and a metal one layer thicker) or a wider sheet, the binding per atom of 12 clusters of four against free atoms moved by at most 0.09 eV (2%). Heaped less flat moved by at most 0.11 eV (10% of its mean size), but for one case whose new search missed the lowest heap, by 2.0 eV.", "doubts": ["Some of these results are doubtful; see the notes after them."], "energies_eV": {"heaped less flat, for the whole cluster (positive if flat is lower)": {"r²SCAN+rVV10": 0.01, "RPBE": -0.52, "PBEsol": 0.09}, "binding per atom, against lone adatoms": {"r²SCAN+rVV10": 0.55, "RPBE": 0.56, "PBEsol": 0.55}, "binding of the last atom, against a lone adatom": {"r²SCAN+rVV10": 1.51, "RPBE": 1.03, "PBEsol": 1.53}, "energy per atom over the bulk metal": {"r²SCAN+rVV10": 1.04, "RPBE": 0.63, "PBEsol": 0.91}, "binding per atom, against free atoms": {"r²SCAN+rVV10": 2.78, "RPBE": 1.83, "PBEsol": 2.82}}, "agreement_on_the_sign": {"heaped less flat, for the whole cluster (positive if flat is lower)": "the methods disagree", "binding per atom, against lone adatoms": "all 3 methods agree"}, "reacted_over_the_lowest_intact_in_r²SCAN+rVV10_eV": 0.07, "structures_in_r²SCAN+rVV10": {"surface_cell_ang": [[10.79, 0.0], [-5.39, 9.34]], "flat": {"shape": "planar", "raised_atoms": 0, "distances_between_neighbours_ang": [2.7, 2.7, 2.7], "each_atom's_nearest_in_the_slab_ang": ["H 1.96", "H 1.96", "H 1.96"], "heights_over_the_clean_slab's_highest_atom_but_H_ang": [2.36, 2.36, 2.36], "largest_move_of_a_slab_atom_but_H_ang": 0.09, "bader_charge_e": -0.2, "atoms'_Hirshfeld_moments_muB": [0.0, 0.0, 0.0], "moment_of_the_cell_muB": 0.0, "work_function_eV": 4.86, "binding_within_the_cluster_lifted_off_and_frozen_eV": 3.88, "binding_of_that_frozen_cluster_to_the_slab_eV": 4.44, "distance_to_its_periodic_image_ang": 8.1, "atoms_from_its_middle_ang": ["Au -1.35 0.78 0.00", "Au 0.00 -1.56 0.00", "Au 1.35 0.78 0.00"], "nearest_slab_atoms_ang": ["H -2.73 1.58 -1.14", "H 2.73 1.58 -1.14", "H 0.00 -3.15 -1.14", "H 2.04 -1.18 -1.22", "H 0.00 2.35 -1.22", "H -2.04 -1.18 -1.22", "Ru 1.37 2.33 -2.34", "Ru -1.36 2.33 -2.34", "Ru -1.34 -2.35 -2.34", "Ru -2.70 0.01 -2.34", "Ru 2.71 0.01 -2.34", "Ru 1.34 -2.35 -2.34", "Ru 0.00 0.00 -2.45"]}, "heaped": {"shape": "planar", "raised_atoms": 1, "distances_between_neighbours_ang": [2.6, 2.6, 2.84], "each_atom's_nearest_in_the_slab_ang": ["H 1.92, H 2.17, Ru 2.79, Ru 2.79, Ru 2.92", "H 1.92, H 2.18, Ru 2.79, Ru 2.79, Ru 2.93", "H 3.80"], "heights_over_the_clean_slab's_highest_atom_but_H_ang": [2.37, 2.37, 4.54], "largest_move_of_a_slab_atom_but_H_ang": 0.05, "bader_charge_e": -0.13, "atoms'_Hirshfeld_moments_muB": [0.0, 0.0, 0.0], "moment_of_the_cell_muB": 0.0, "work_function_eV": 4.72, "binding_within_the_cluster_lifted_off_and_frozen_eV": 3.97, "binding_of_that_frozen_cluster_to_the_slab_eV": 4.35, "distance_to_its_periodic_image_ang": 7.9, "atoms_from_its_middle_ang": ["Au 1.42 0.06 -0.72", "Au -1.42 0.06 -0.72", "Au 0.00 -0.12 1.45"], "nearest_slab_atoms_ang": ["H -2.76 0.77 -1.90", "H 2.76 0.77 -1.90", "H 1.39 -1.66 -2.06", "H -1.39 -1.66 -2.06", "H 0.00 1.56 -1.96", "Ru 2.70 -0.76 -3.07", "Ru -2.70 -0.76 -3.07", "Ru -1.36 1.56 -3.08", "Ru 1.36 1.56 -3.08", "Ru 0.00 -0.78 -3.14", "H 4.04 -1.55 -2.06", "H -4.04 -1.55 -2.06", "H -1.40 3.13 -2.09", "H 1.40 3.13 -2.09"]}, "reacted": {"shape": "planar", "distances_between_neighbours_ang": [2.59, 2.6, 2.88], "each_atom's_nearest_in_the_slab_ang": ["H 3.88", "H 1.71, Ru 2.73, Ru 2.95, Ru 2.95", "H 1.88"], "heights_over_the_clean_slab's_highest_atom_but_H_ang": [4.55, 2.39, 2.39], "slab_bonds_parted": {"H–Ru": 1}, "largest_move_of_a_slab_atom_but_H_ang": 0.07, "bader_charge_e": -0.13, "atoms'_Hirshfeld_moments_muB": [0.0, 0.0, 0.0], "moment_of_the_cell_muB": 0.0, "work_function_eV": 4.66, "distance_to_its_periodic_image_ang": 8.4, "atoms_from_its_middle_ang": ["Au -0.01 0.01 1.44", "Au 1.25 -0.72 -0.72", "Au -1.24 0.72 -0.72"], "nearest_slab_atoms_ang": ["H 2.45 -1.42 -1.72", "H -2.50 1.44 -1.91", "H -1.21 -1.04 -2.10", "H 0.30 1.57 -2.10", "Ru 0.24 -0.14 -3.18", "Ru -2.46 -0.13 -3.10", "Ru -1.12 2.20 -3.10", "Ru 1.59 -2.47 -3.07", "Ru 2.93 -0.14 -3.07", "H 0.25 -3.28 -2.06", "H 2.96 1.42 -2.06", "H -3.80 -0.93 -2.07", "H -1.09 3.75 -2.07"]}}, "lone_adatom": {"binding_against_the_free_atom_eV": {"r²SCAN+rVV10": 2.22, "RPBE": 1.27, "PBEsol": 2.27}, "in_r²SCAN+rVV10": {"each_atom's_nearest_in_the_slab_ang": ["H 2.12, H 2.12, H 2.12, Ru 2.78, Ru 2.79, Ru 2.79"], "heights_over_the_clean_slab's_highest_atom_but_H_ang": [2.31], "largest_move_of_a_slab_atom_but_H_ang": 0.02, "bader_charge_e": -0.06, "atoms'_Hirshfeld_moments_muB": [0.0], "moment_of_the_cell_muB": 0.0, "work_function_eV": 4.72}}, "free_atom's_unpaired_electrons": {"r²SCAN+rVV10": 1.0, "RPBE": 1.0, "PBEsol": 1.0}, "bulk_metal_cohesive_energy_eV": {"r²SCAN+rVV10": 3.82, "RPBE": 2.46, "PBEsol": 3.73}, "clean_slab_in_r²SCAN+rVV10": {"work_function_eV": 5.06}, "other_runs": "Those of the lone adatom, the clean slab and the other references are in this pair's record of two atoms, and each smaller cluster's in its own.", "notes_on_the_results": {"doubts": ["With 1 and 2 Au a reacted structure lies lower in r²SCAN+rVV10, so the intact ones that the energies use are only metastable."]}, "run_times": ["relaxations with a learned potential, and not DFT, 4 runs (83 atoms): 1 to 10 s each on one shared H100.", "search for a cluster's structures on the learned potential PET-MAD-S v1.6.0 (83 atoms): 254 s on 8 vCPUs (Intel Xeon).", "search for a cluster's structures on the learned potential PET-OMat-S v1.0.0 (83 atoms): 158 s on 8 vCPUs (Intel Xeon).", "r²SCAN+rVV10 points of a first look at a cluster, in the DFT code, 5 runs (83 atoms): 90 to 234 s each on 8 vCPUs (AMD EPYC, AMD EPYC 9755, Intel Xeon).", "r²SCAN+rVV10 points of a first look at a cluster (first steps chosen on PET-MAD-S v1.6.0, corrected to them), in the DFT code, 6 runs (83 atoms): 65 to 189 s each on 8 vCPUs (AMD EPYC, AMD EPYC 9755, Intel Xeon).", "r²SCAN+rVV10 points of a first look at a cluster (first steps chosen on PET-OMat-S v1.0.0, corrected to them), in the DFT code, 6 runs (83 atoms): 101 to 274 s each on 8 vCPUs (AMD EPYC, AMD EPYC 9755, Intel Xeon).", "r²SCAN+rVV10 points that relax a cluster (first steps chosen on PET-OMat-S v1.0.0, corrected to them), in the DFT code (83 atoms): 118 s on 8 vCPUs (AMD EPYC 9755).", "r²SCAN+rVV10 points that relax a cluster, with the search for lower states (first steps chosen on PET-MAD-S v1.6.0, corrected to them), in the DFT code (83 atoms): 967 s on 16 vCPUs (AMD EPYC).", "r²SCAN+rVV10 points that relax a cluster, with the search for lower states (first steps chosen on PET-OMat-S v1.0.0, corrected to them), in the DFT code, 2 runs (83 atoms): 1,034 to 1,707 s each on 16 vCPUs (Intel Xeon).", "RPBE points that relax a cluster, with the search for lower states (first steps chosen on PET-MAD-S v1.6.0, corrected to them), in the DFT code (83 atoms): 2,120 s on 16 vCPUs (Intel Xeon).", "PBEsol points that relax a cluster, with the search for lower states (first steps chosen on PET-MAD-S v1.6.0, corrected to them), in the DFT code (83 atoms): 277 s on 16 vCPUs (AMD EPYC).", "r²SCAN+rVV10 single points of a cluster lifted off its slab, with the search for lower states, in the DFT code, 2 runs (3 atoms): 47 to 105 s each on 8 vCPUs (AMD EPYC 9755, Intel Xeon).", "RPBE points that relax a cluster, with the search for lower states (first steps chosen on PET-OMat-S v1.0.0, corrected to them), in the DFT code (83 atoms): 410 s on 16 vCPUs (AMD EPYC).", "PBEsol points that relax a cluster, with the search for lower states (first steps chosen on PET-OMat-S v1.0.0, corrected to them), in the DFT code (83 atoms): 647 s on 16 vCPUs (AMD EPYC)."]}